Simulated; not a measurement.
{"formula": "KLuP2S6", "space_group": "P-1", "property": "Bader charges", "method": {"name": "r²SCAN, with Bader's analysis of the density", "program": "our DFT code", "known_error": "In our tests on over 100 crystals, our DFT code's and VASP's mean charges of an element differed by 0.01 e in the median, and by about 0.3 e at most, in perchlorates, where our DFT code's match a calculation with all the electrons."}, "notes": ["A Bader charge is not an oxidation state: in a salt it's usually smaller, and in an alloy it also counts how the atoms share the space.", "Our own script averages the atoms' charges, and gives any maximum of the density on a bond between two like atoms of a non-metal or metalloid to those atoms.", "The remaining notes are on the crystal's structure and ground state.", "The gap in r²SCAN is typically 20 to 30% too narrow, by our tests."], "structure": {"cell": {"a": 6.989, "b": 7.197, "c": 9.535, "alpha": 86.08, "beta": 86.54, "gamma": 89.1}, "sites": [["K", "2i", 0.0141, 0.0963, 0.248], ["Lu", "2i", 0.4499, 0.6128, 0.2267], ["P", "2i", 0.158, 0.5211, 0.5166], ["P", "2i", 0.4446, 0.8904, 0.9367], ["S", "2i", 0.1778, 0.4882, 0.7287], ["S", "2i", 0.2047, 0.7897, 0.0447], ["S", "2i", 0.2267, 0.7765, 0.43], ["S", "2i", 0.3143, 0.332, 0.4103], ["S", "2i", 0.352, 0.3169, 0.0456], ["S", "2i", 0.4189, 0.0181, 0.7456]], "relaxed_in": "r²SCAN", "starting_structure": "a guess, made by putting other elements into another crystal's structure, and relaxing or resizing it with learned potentials"}, "values": {"mean_charges_e": {"K": 0.84, "Lu": 2.02, "P": 1.36, "S": -0.93}, "mean_basin_volumes_Å3": {"K": 20.7, "Lu": 14.5, "P": 10.9, "S": 30.3}}, "ground_state": {"method": "r²SCAN", "program": "our DFT code", "energy_above_hull_meV_per_atom": 0, "magnetic_order": "none"}, "run_times": {"this_property": ["Our DFT code, r²SCAN single point with Bader charges (20 atoms, 90 k-points): 31 s on 16 vCPUs (Intel Xeon)."]}}